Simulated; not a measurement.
{"formula": "Zr9Mo4Rh", "space_group": "P6_3/mmc", "property": "Bader charges", "method": {"name": "r²SCAN, with Bader's analysis of the density", "program": "our DFT code", "known_error": "In our tests on over 100 crystals, our DFT code's and VASP's mean charges of an element differed by 0.01 e in the median, and by about 0.3 e at most, in perchlorates, where our DFT code's match a calculation with all the electrons."}, "notes": ["Sites are numbered by element in the order of the structure's list, and are given only where an element's atoms differ by 0.05 e or more.", "A Bader charge is not an oxidation state: in a salt it's usually smaller, and in an alloy it also counts how the atoms share the space.", "Our own script averages the atoms' charges, and gives any maximum of the density on a bond between two like atoms of a non-metal or metalloid to those atoms.", "Electrons between the atoms, as in an electride, count as an atom's unless the density has a maximum there."], "values": {"mean_charges_e": {"Zr": 0.85, "Mo": -1.3, "Rh": -2.42}, "charges_of_unlike_sites_e": {"Zr1": 0.59, "Zr2": 0.97, "Mo1": -0.68, "Mo2": -1.51}, "mean_basin_volumes_Å3": {"Zr": 18.7, "Mo": 23.0, "Rh": 26.7}}, "structure": {"cell": {"a": 8.859, "c": 8.45}, "sites": [["Zr", "6h", 0.5434, 0.0868, 0.25], ["Zr", "12k", 0.1979, 0.3958, 0.0543], ["Mo", "2a", 0, 0, 0], ["Mo", "6h", 0.8907, 0.7814, 0.25], ["Rh", "2c", "1/3", "2/3", 0.25]], "relaxed_in": "r²SCAN", "starting_structure": "a guess, made by putting other elements into another crystal's structure, and relaxing or resizing it with learned potentials"}, "ground_state": {"method": "r²SCAN", "program": "our DFT code", "energy_above_hull_meV_per_atom": 6, "magnetic_order": "none"}, "run_times": {"this_property": ["Our DFT code, r²SCAN single point with Bader charges (28 atoms, 6×6×6 k-mesh): 55 s on 16 vCPUs (AMD EPYC)."]}}